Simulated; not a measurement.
{"property": "nucleation of a metal on a surface: a small cluster, flat against heaped", "metal": "Re", "atoms": 3, "substrate": "bare ZrN(100)", "series": ["Re clusters on bare ZrN(100), by the number of atoms", "Clusters of 3 atoms on bare ZrN(100), by the metal", "Clusters of 3 Re atoms, by the substrate"], "slab": "The slab was cut from the bulk crystal, with 4 atomic layers. The lowest 2 are held at the bulk's places. Its cell has 104 atoms. ", "method": "Plane-wave PAW DFT, with a dipole correction, a 3×3 k-mesh and 0.15 eV of Gaussian smearing, from which the energies are extrapolated to none. r²SCAN+rVV10 (cutoff 510 eV) chose the structures. RPBE (510 eV) and PBEsol (510 eV) relaxed those again wherever they give a value, with no wider search. All are on r²SCAN+rVV10's lattice. In the DFT code each final energy had a search for lower electronic states with collinear spins, which doesn't try every magnetic order. There is no spin–orbit, zero-point or thermal term, and no vibrations were calculated. The free atom is in each method's lowest state, which needn't be the real atom's.", "search": "The learned potentials PET-MAD-S v1.6.0 and PET-OMat-S v1.0.0 (with D3) and a third one relaxed 370 random, grown and altered starts, and any that split or came within 4.3 Å of its periodic image was dropped. r²SCAN+rVV10 at 450 eV on a 2×2 k-mesh shifted off Γ began to relax 11 of their low structures, and went on with 4, of which 3 had the full settings. A potential also chose some of the relaxations' steps, but every structure here ends on DFT's own forces (at most 0.06 eV/Å, or 0.08 in the other relaxed methods).", "definitions": "A cluster is heaped if an atom sits on top of others, or stands over 1.2 Å above one and clearly further from the slab, so an upright one counts. Any other is called flat, and can be tilted, puckered or even three-dimensional. Either may be a saddle. One under which a bond of the slab has parted counts apart, as reacted. Reactions, alloying and defects weren't searched for. But for their difference, the energies are of the lower of flat and heaped, and a positive binding is a gain.", "known_errors": "This method missed our own marks against measurements. In r²SCAN+rVV10, dimers' binding on metals had a median error of 47% (0.09 eV; always guessing the measured median gives 34%), too strong in 6 of 14, with the right sign in 10 of 11 changes over 0.1 eV. Lone atoms' binding, nearly all on metals, had a median error of 26% (0.53 eV; always guessing the measured median gives 15%), too strong in 21 of 26, with the right sign in 48 of 62 changes over 0.1 eV. Whether the flat cluster of six is the lower gave the observed wetting in 50 of 59 pairs, and wrongly said 'wets' in 9 and 'does not wet' in 0, while guessing that metals alone are wetted gets 50. No nitride, silica or passivated face was among these. A search of twice the effort from another seed, on 25 random pairs of this sort, ended over 0.1 eV lower for 8 of 129 structures and as much higher for 1 (by at most 1.2 eV, or 11% of that one's binding against free atoms). It found 6 forms that the first hadn't, and missed 3. With a denser mesh (and a metal one layer thicker) or a wider sheet, the binding per atom of 12 clusters of four against free atoms moved by at most 0.09 eV (2%). Heaped less flat moved by at most 0.11 eV (10% of its mean size), but for one case whose new search missed the lowest heap, by 2.0 eV.", "doubts": ["Some of these results are doubtful; see the notes after them."], "energies_eV": {"heaped less flat, for the whole cluster (positive if flat is lower)": {"r²SCAN+rVV10": 0.85, "RPBE": 0.66, "PBEsol": 1.32}, "binding per atom, against lone adatoms": {"r²SCAN+rVV10": 1.03, "RPBE": 1.05, "PBEsol": 1.19}, "binding of the last atom, against a lone adatom": {"r²SCAN+rVV10": 1.55, "RPBE": 1.69, "PBEsol": 1.92}, "energy per atom over the bulk metal": {"r²SCAN+rVV10": 2.72, "RPBE": 2.59, "PBEsol": 2.77}, "binding per atom, against free atoms": {"r²SCAN+rVV10": 5.24, "RPBE": 4.46, "PBEsol": 6.02}}, "agreement_on_the_sign": {"heaped less flat, for the whole cluster (positive if flat is lower)": "all 3 methods agree", "binding per atom, against lone adatoms": "all 3 methods agree"}, "structures_in_r²SCAN+rVV10": {"surface_cell_ang": [[11.67, 0.0], [0.0, 11.67]], "flat": {"shape": "a line", "raised_atoms": 0, "distances_between_neighbours_ang": [2.46, 2.46], "each_atom's_nearest_in_the_slab_ang": ["N 2.03", "N 1.94", "N 2.03"], "heights_over_the_clean_slab's_highest_atom_but_H_ang": [1.84, 1.68, 1.84], "largest_move_of_a_slab_atom_but_H_ang": 0.26, "bader_charge_e": -1.15, "atoms'_Hirshfeld_moments_muB": [0.0, 0.0, 0.0], "moment_of_the_cell_muB": 0.0, "work_function_eV": 3.38, "binding_within_the_cluster_lifted_off_and_frozen_eV": 5.13, "binding_of_that_frozen_cluster_to_the_slab_eV": 10.59, "distance_to_its_periodic_image_ang": 8.1, "atoms_from_its_middle_ang": ["Re -2.04 1.36 0.05", "Re 0.00 0.00 -0.11", "Re 2.04 -1.36 0.05"], "nearest_slab_atoms_ang": ["N 0.00 0.00 -2.05", "N 2.65 -1.76 -1.84", "N -2.65 1.76 -1.84", "Zr 2.30 0.55 -1.78", "Zr -2.31 -0.55 -1.77", "Zr 0.38 -2.32 -1.78", "Zr -0.38 2.33 -1.78"]}, "heaped": {"shape": "planar", "raised_atoms": 1, "distances_between_neighbours_ang": [2.32, 2.32, 2.67], "each_atom's_nearest_in_the_slab_ang": ["Zr 4.10", "N 2.04", "N 2.04"], "heights_over_the_clean_slab's_highest_atom_but_H_ang": [3.73, 1.83, 1.83], "largest_move_of_a_slab_atom_but_H_ang": 0.19, "bader_charge_e": -1.08, "atoms'_Hirshfeld_moments_muB": [1.3, 1.0, 1.0], "moment_of_the_cell_muB": 4.0, "work_function_eV": 3.34, "binding_within_the_cluster_lifted_off_and_frozen_eV": 6.25, "binding_of_that_frozen_cluster_to_the_slab_eV": 8.62, "distance_to_its_periodic_image_ang": 9.6, "atoms_from_its_middle_ang": ["Re -0.01 -0.01 1.27", "Re -1.11 0.75 -0.63", "Re 1.11 -0.74 -0.63"], "nearest_slab_atoms_ang": ["N -1.34 0.90 -2.66", "N 1.34 -0.89 -2.66", "Zr -0.95 -1.42 -2.46", "Zr 0.96 1.43 -2.46", "Zr 1.80 -3.14 -2.48", "Zr -3.59 0.45 -2.47", "Zr -1.79 3.15 -2.48", "Zr 3.60 -0.44 -2.47"]}}, "lone_adatom": {"binding_against_the_free_atom_eV": {"r²SCAN+rVV10": 4.21, "RPBE": 3.41, "PBEsol": 4.82}, "in_r²SCAN+rVV10": {"each_atom's_nearest_in_the_slab_ang": ["N 1.94"], "heights_over_the_clean_slab's_highest_atom_but_H_ang": [1.66], "largest_move_of_a_slab_atom_but_H_ang": 0.28, "bader_charge_e": -0.82, "atoms'_Hirshfeld_moments_muB": [0.6], "moment_of_the_cell_muB": 0.7, "work_function_eV": 2.59}}, "free_atom's_unpaired_electrons": {"r²SCAN+rVV10": 5.0, "RPBE": 5.0, "PBEsol": 5.0}, "bulk_metal_cohesive_energy_eV": {"r²SCAN+rVV10": 7.96, "RPBE": 7.05, "PBEsol": 8.79}, "clean_slab_in_r²SCAN+rVV10": {"work_function_eV": 2.29}, "other_runs": "Those of the lone adatom, the clean slab and the other references are in this pair's record of two atoms, and each smaller cluster's in its own.", "notes_on_the_results": {"doubts": ["The program questioned the state or energy of the heaped cluster in r²SCAN+rVV10 (density_in_vacuum) and the heaped cluster in RPBE (density_in_vacuum)."]}, "run_times": ["relaxations with a learned potential, and not DFT, 3 runs (107 atoms): 1 to 20 s each on one shared H100.", "search for a cluster's structures on the learned potential PET-MAD-S v1.6.0 (107 atoms): 496 s on 8 vCPUs (AMD EPYC).", "search for a cluster's structures on the learned potential PET-OMat-S v1.0.0 (107 atoms): 313 s on 8 vCPUs (Intel Xeon).", "r²SCAN+rVV10 points of a first look at a cluster, in the DFT code, 5 runs (107 atoms): 16 to 24 s each on one H100.", "r²SCAN+rVV10 points of a first look at a cluster (first steps chosen on PET-MAD-S v1.6.0, corrected to them), in the DFT code, 4 runs (107 atoms): 25 to 35 s each on one H100.", "r²SCAN+rVV10 points of a first look at a cluster (first steps chosen on PET-OMat-S v1.0.0, corrected to them), in the DFT code, 2 runs (107 atoms): 22 to 24 s each on one H100.", "r²SCAN+rVV10 points that relax a cluster, in the DFT code (107 atoms): 32 s on one H100.", "r²SCAN+rVV10 points that relax a cluster, with the search for lower states (first steps chosen on PET-MAD-S v1.6.0, corrected to them), in the DFT code, 2 runs (107 atoms): 94 to 101 s each on one H100.", "r²SCAN+rVV10 points that relax a cluster, with the search for lower states (first steps chosen on PET-OMat-S v1.0.0, corrected to them), in the DFT code (107 atoms): 98 s on one H100.", "RPBE points that relax a cluster, with the search for lower states (first steps chosen on PET-MAD-S v1.6.0, corrected to them), in the DFT code, 2 runs (107 atoms): 45 to 85 s each on one H100.", "PBEsol points that relax a cluster, with the search for lower states (first steps chosen on PET-MAD-S v1.6.0, corrected to them), in the DFT code, 2 runs (107 atoms): 43 to 56 s each on one H100.", "r²SCAN+rVV10 single points of a cluster lifted off its slab, with the search for lower states, in the DFT code, 2 runs (3 atoms): 12 to 18 s each on one H100."]}